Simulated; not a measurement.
{"property": "nucleation of a metal on a surface: a small cluster, flat against heaped", "metal": "W", "atoms": 3, "substrate": "fluorinated α-Al₂O₃(0001), with 15.3 bridging F per nm²", "series": ["W clusters on fluorinated α-Al₂O₃(0001), with 15.3 bridging F per nm², by the number of atoms", "Clusters of 3 atoms on fluorinated α-Al₂O₃(0001), with 15.3 bridging F per nm², by the metal", "Clusters of 3 W atoms, by the substrate"], "slab": "The slab was cut from the bulk crystal, with 4 Al–O₃–Al layers, of which the lowest is held. Each outer Al and its three O were replaced by three F. Its back has the same ending, which is held too. Its cell has 126 atoms.", "method": "Plane-wave PAW DFT, with a dipole correction, a 2×2 k-mesh and 0.03 eV of Gaussian smearing, from which the energies are extrapolated to none. r²SCAN+rVV10 (cutoff 570 eV) chose the structures. PBEsol (510 eV) and rev-vdW-DF2 (510 eV) relaxed those again wherever they give a value, with no wider search. All are on r²SCAN+rVV10's lattice. In the DFT code each final energy had a search for lower electronic states with collinear spins, which doesn't try every magnetic order. There is no spin–orbit, zero-point or thermal term, and no vibrations were calculated. The free atom is in each method's lowest state, which needn't be the real atom's.", "search": "The learned potentials PET-MAD-S v1.6.0 and PET-OMat-S v1.0.0 (with D3) and a third one relaxed 390 random, grown and altered starts, and any that split or came within 4.3 Å of its periodic image was dropped. r²SCAN+rVV10 at 450 eV on a 1×1 k-mesh shifted off Γ began to relax 16 of their low structures, and went on with 8, of which 4 had the full settings. A potential also chose some of the relaxations' steps, but every structure here ends on DFT's own forces (at most 0.06 eV/Å, or 0.08 in the other relaxed methods).", "definitions": "A cluster is heaped if an atom sits on top of others, or stands over 1.2 Å above one and clearly further from the slab, so an upright one counts. Any other is called flat, and can be tilted, puckered or even three-dimensional. Either may be a saddle. One under which a bond of the slab has parted counts apart, as reacted. Reactions, alloying and defects weren't searched for. But for their difference, the energies are of the lower of flat and heaped, and a positive binding is a gain.", "known_errors": "This method missed our own marks against measurements. In r²SCAN+rVV10, dimers' binding on metals had a median error of 47% (0.09 eV; always guessing the measured median gives 34%), too strong in 6 of 14, with the right sign in 10 of 11 changes over 0.1 eV. Lone atoms' binding, nearly all on metals, had a median error of 26% (0.53 eV; always guessing the measured median gives 15%), too strong in 21 of 26, with the right sign in 48 of 62 changes over 0.1 eV. Whether the flat cluster of six is the lower gave the observed wetting in 50 of 59 pairs, and wrongly said 'wets' in 9 and 'does not wet' in 0, while guessing that metals alone are wetted gets 50. No nitride, silica or passivated face was among these. A search of twice the effort from another seed, on 25 random pairs of this sort, ended over 0.1 eV lower for 8 of 129 structures and as much higher for 1 (by at most 1.2 eV, or 11% of that one's binding against free atoms). It found 6 forms that the first hadn't, and missed 3. With a denser mesh (and a metal one layer thicker) or a wider sheet, the binding per atom of 12 clusters of four against free atoms moved by at most 0.09 eV (2%). Heaped less flat moved by at most 0.11 eV (10% of its mean size), but for one case whose new search missed the lowest heap, by 2.0 eV.", "note": "Its flat form's atoms differ in height by 1.2 Å, so that form isn't a level layer.", "energies_eV": {"heaped less flat, for the whole cluster (positive if flat is lower)": {"r²SCAN+rVV10": 0.0, "PBEsol": 0.0}, "binding per atom, against lone adatoms": {"r²SCAN+rVV10": 2.7, "PBEsol": 3.75, "rev-vdW-DF2": 3.56}, "binding of the last atom, against a lone adatom": {"r²SCAN+rVV10": 4.35, "PBEsol": 5.85, "rev-vdW-DF2": 5.5}, "energy per atom over the bulk metal": {"r²SCAN+rVV10": 5.48, "PBEsol": 5.39, "rev-vdW-DF2": 5.02}, "binding per atom, against free atoms": {"r²SCAN+rVV10": 2.87, "PBEsol": 3.76, "rev-vdW-DF2": 3.71}}, "agreement_on_the_sign": {"heaped less flat, for the whole cluster (positive if flat is lower)": "too close to tell, as a value is within 0.05 eV of zero", "binding per atom, against lone adatoms": "all 3 methods agree"}, "changes_of_form": ["In rev-vdW-DF2 the heaped cluster became flat."], "structures_in_r²SCAN+rVV10": {"surface_cell_ang": [[12.58, 0.0], [-6.29, 10.89]], "flat": {"shape": "planar", "raised_atoms": 0, "distances_between_neighbours_ang": [2.24, 2.27, 2.28], "each_atom's_nearest_in_the_slab_ang": ["F 3.80", "F 2.58", "F 3.95"], "heights_over_the_clean_slab's_highest_atom_but_H_ang": [3.66, 2.59, 3.74], "largest_move_of_a_slab_atom_but_H_ang": 0.03, "bader_charge_e": 0.09, "atoms'_Hirshfeld_moments_muB": [-0.3, 0.8, -0.4], "moment_of_the_cell_muB": 0.0, "highest_filled_and_lowest_empty_level_on_the_mesh_from_the_vacuum_eV": [-3.99, -3.19], "binding_within_the_cluster_lifted_off_and_frozen_eV": 8.18, "binding_of_that_frozen_cluster_to_the_slab_eV": 0.42, "distance_to_its_periodic_image_ang": 10.4, "atoms_from_its_middle_ang": ["W 1.02 -0.75 0.33", "W 0.17 1.08 -0.74", "W -1.19 -0.33 0.41"], "nearest_slab_atoms_ang": ["F -0.04 1.30 -3.30"]}, "heaped": {"shape": "planar", "raised_atoms": 1, "distances_between_neighbours_ang": [2.24, 2.26, 2.28], "each_atom's_nearest_in_the_slab_ang": ["F 4.04", "F 3.84", "F 2.56"], "heights_over_the_clean_slab's_highest_atom_but_H_ang": [3.78, 3.65, 2.57], "largest_move_of_a_slab_atom_but_H_ang": 0.04, "bader_charge_e": 0.09, "atoms'_Hirshfeld_moments_muB": [0.4, 0.3, -0.8], "moment_of_the_cell_muB": 0.0, "highest_filled_and_lowest_empty_level_on_the_mesh_from_the_vacuum_eV": [-3.99, -3.18], "binding_within_the_cluster_lifted_off_and_frozen_eV": 8.18, "binding_of_that_frozen_cluster_to_the_slab_eV": 0.43, "distance_to_its_periodic_image_ang": 10.5, "atoms_from_its_middle_ang": ["W 0.73 -0.97 0.45", "W 0.31 1.23 0.32", "W -1.04 -0.26 -0.76"], "nearest_slab_atoms_ang": ["F -1.13 -0.55 -3.30"]}}, "lone_adatom": {"binding_against_the_free_atom_eV": {"r²SCAN+rVV10": 0.17, "PBEsol": 0.01, "rev-vdW-DF2": 0.15}, "in_r²SCAN+rVV10": {"each_atom's_nearest_in_the_slab_ang": ["F 3.48"], "heights_over_the_clean_slab's_highest_atom_but_H_ang": [2.99], "largest_move_of_a_slab_atom_but_H_ang": 0.0, "bader_charge_e": 0.05, "atoms'_Hirshfeld_moments_muB": [5.9], "moment_of_the_cell_muB": 6.0, "highest_filled_and_lowest_empty_level_on_the_mesh_from_the_vacuum_eV": [-4.28, -1.93]}}, "free_atom's_unpaired_electrons": {"r²SCAN+rVV10": 6.0, "PBEsol": 6.0, "rev-vdW-DF2": 6.0, "HSE06+D3(BJ)": 6.0}, "bulk_metal_cohesive_energy_eV": {"r²SCAN+rVV10": 8.35, "PBEsol": 9.14, "rev-vdW-DF2": 8.73}, "clean_slab_in_r²SCAN+rVV10": {"band_edges_from_the_vacuum_on_a_3x3_mesh_through_Gamma_eV": [-9.32, -1.61]}, "other_runs": "Those of the lone adatom, the clean slab and the other references are in this pair's record of two atoms, and each smaller cluster's in its own.", "run_times": ["relaxations with a learned potential, and not DFT, 4 runs (129 atoms): 1 to 44 s each on one shared H100.", "search for a cluster's structures on the learned potential PET-MAD-S v1.6.0 (129 atoms): 997 s on 8 vCPUs (AMD EPYC).", "search for a cluster's structures on the learned potential PET-OMat-S v1.0.0 (129 atoms): 1,266 s on 8 vCPUs (Intel Xeon).", "r²SCAN+rVV10 points of a first look at a cluster, in the DFT code, 7 runs (129 atoms): 782 to 1,105 s each on 8 vCPUs (AMD EPYC 9755).", "r²SCAN+rVV10 points of a first look at a cluster (first steps chosen on PET-OMat-S v1.0.0, corrected to them), in the DFT code, 5 runs (129 atoms): 300 to 788 s each on 8 vCPUs (AMD EPYC, AMD EPYC 9755).", "r²SCAN+rVV10 points of a first look at a cluster (first steps chosen on PET-MAD-S v1.6.0, corrected to them), in the DFT code, 4 runs (129 atoms): 488 to 806 s each on 8 vCPUs (AMD EPYC 9755, Intel Xeon).", "r²SCAN+rVV10 points that relax a cluster, in the DFT code, 6 runs (129 atoms): 259 to 629 s each on 8 vCPUs (AMD EPYC, AMD EPYC 9755, Intel Xeon).", "r²SCAN+rVV10 points that relax a cluster (first steps chosen on PET-MAD-S v1.6.0, corrected to them), in the DFT code, 2 runs (129 atoms): 170 to 377 s each on 8 vCPUs (AMD EPYC, Intel Xeon).", "r²SCAN+rVV10 points that relax a cluster, with the search for lower states, in the DFT code, 4 runs (129 atoms): 1,047 to 3,260 s each on 16 vCPUs (AMD EPYC, Intel Xeon, Intel Xeon Platinum 8488C).", "PBEsol points that relax a cluster, with the search for lower states, in the DFT code, 2 runs (129 atoms): 1,080 to 1,406 s each on 16 vCPUs (AMD EPYC, Intel Xeon).", "rev-vdW-DF2 points that relax a cluster, with the search for lower states, in the DFT code, 3 runs (129 atoms): 1,243 to 2,283 s each on 16 vCPUs (Intel Xeon, Intel Xeon 6975P-C).", "r²SCAN+rVV10 single points of a cluster lifted off its slab, with the search for lower states, in the DFT code, 2 runs (3 atoms): 131 to 167 s each on 8 vCPUs (AMD EPYC 9755)."]}